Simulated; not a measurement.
{"series": "Adsorption of pyridine on layered materials", "what_changes": "the material", "about": "These values are gathered from the members' own records, and the series may have further members that aren't given here. A pair of members is compared in the methods that have both. The methods disagree on it if two put it in opposite orders, each by more than any stated margin, and it's otherwise too close to tell if one is within that margin. Signs are counted likewise. A percentage is null where the mean size is within the margin. Agreement between methods doesn't show that they're right.", "quantities": [{"quantity": "adsorption energy, in eV", "methods_and_checks": ["Plane-wave PAW DFT, with one adsorbate in a periodic slab's cell. A learned potential proposed the poses, r²SCAN+rVV10 relaxed the best, and the other functionals took its lowest structure, which they relaxed again on metals and left as it was elsewhere, so another form may be lower in them. Each value is for the lowest structure found in which the adsorbate stays whole, counted from the clean slab and the free adsorbate, and is negative for binding. A member that reacted in every start, or in effect in its lowest structure, is missing. Reactions weren't searched for and no barrier was calculated, so a member with no remark on a lower product may be only metastable too. Members can also differ in their cell, as each one's coverage shows, and unlike surfaces in their slab's thickness and in how fully they're ended."], "members": [{"member": "a free sheet of graphene", "note": "0.8 per nm²; no bond to the surface", "r²SCAN+rVV10": -0.44, "rev-vdW-DF2": -0.42, "RPBE-D3": -0.41}, {"member": "graphite(0001)", "note": "0.8 per nm²; no bond to the surface", "r²SCAN+rVV10": -0.49, "rev-vdW-DF2": -0.46, "RPBE-D3": -0.44}, {"member": "a free monolayer of h-BN", "note": "0.7 per nm²; no bond to the surface; its class is unchecked against measurements", "r²SCAN+rVV10": -0.44, "rev-vdW-DF2": -0.41, "RPBE-D3": -0.4, "HSE06-D3": -0.47, "ωB97M-V": -0.52}, {"member": "a free monolayer of MoS₂", "note": "0.7 per nm²; no bond to the surface; its class is unchecked against measurements", "r²SCAN+rVV10": -0.47, "rev-vdW-DF2": -0.45, "RPBE-D3": -0.5, "HSE06-D3": -0.65, "ωB97M-V": -0.58}, {"member": "a free monolayer of MoSe₂", "note": "0.7 per nm²; no bond to the surface; its class is unchecked against measurements", "r²SCAN+rVV10": -0.47, "rev-vdW-DF2": -0.42, "RPBE-D3": -0.52, "HSE06-D3": -0.67, "ωB97M-V": -0.57}, {"member": "a free monolayer of WS₂", "note": "0.7 per nm²; no bond to the surface; its class is unchecked against measurements", "r²SCAN+rVV10": -0.47, "rev-vdW-DF2": -0.44, "RPBE-D3": -0.52, "HSE06-D3": -0.68, "ωB97M-V": -0.58}, {"member": "a free monolayer of WSe₂", "note": "0.7 per nm²; no bond to the surface; its class is unchecked against measurements", "r²SCAN+rVV10": -0.46, "rev-vdW-DF2": -0.42, "RPBE-D3": -0.53, "HSE06-D3": -0.69, "ωB97M-V": -0.57}], "agreement": {"margin": 0.05, "all methods": {"on_each_member's_sign": {"agree": 7, "disagree": 0}, "on_each_pair's_order": {"agree": 0, "disagree": 0, "too_close_to_tell": 21}}, "rev-vdW-DF2 against r²SCAN+rVV10": {"on_each_member's_sign": {"agree": 7, "disagree": 0}, "on_each_pair's_order": {"agree": 0, "disagree": 0, "too_close_to_tell": 21}, "mean_difference": 0.0314, "mean_absolute_difference_as_percent_of_the_mean_size": 6.8, "mean_absolute_difference_in_changes_between_members_as_percent_of_their_mean_size": null}, "RPBE-D3 against r²SCAN+rVV10": {"on_each_member's_sign": {"agree": 7, "disagree": 0}, "on_each_pair's_order": {"agree": 0, "disagree": 0, "too_close_to_tell": 21}, "mean_difference": -0.0114, "mean_absolute_difference_as_percent_of_the_mean_size": 9.9, "mean_absolute_difference_in_changes_between_members_as_percent_of_their_mean_size": null}, "HSE06-D3 against r²SCAN+rVV10": {"on_each_member's_sign": {"agree": 5, "disagree": 0}, "on_each_pair's_order": {"agree": 0, "disagree": 0, "too_close_to_tell": 10}, "mean_difference": -0.17, "mean_absolute_difference_as_percent_of_the_mean_size": 36.8, "mean_absolute_difference_in_changes_between_members_as_percent_of_their_mean_size": null}, "ωB97M-V against r²SCAN+rVV10": {"on_each_member's_sign": {"agree": 5, "disagree": 0}, "on_each_pair's_order": {"agree": 0, "disagree": 0, "too_close_to_tell": 10}, "mean_difference": -0.102, "mean_absolute_difference_as_percent_of_the_mean_size": 22.1, "mean_absolute_difference_in_changes_between_members_as_percent_of_their_mean_size": null}}}]}